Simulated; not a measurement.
{"material": "P4/mmm Sr₂Nb₅O₉(001) on Pnma PbCl₂(100)", "family": "metals on semiconductors and insulators", "design": {"substrate": "PbCl2", "film": "Sr2Nb5O9", "fit": 1}, "method": "One abrupt interface between two stoichiometric slabs in vacuum, at 0 K, with the film strained to the substrate. Indices are on the axes of each space group's standard setting. Each crystal was relaxed beforehand in r²SCAN+rVV10 in VASP. The learned potential PET-MAD ranked its faces and endings, and with D3 chose the arrangement, and but for magnetic metals and some other magnets set the film's thinning and inner displacements and each slab's far face, which DFT holds as they are. r²SCAN+rVV10 in our DFT code (PAW, 480 eV, dipole correction) relaxed up to 6 Å on each side of the interface, and the same atoms of each slab alone, for up to three pairs of endings. The values are those of the pair with the highest work of separation less the cost of its two cuts, which is the potential's less what the bare slabs gain in DFT. Band edges are those of the unstrained bulk crystals in HSE06, plus any spin–orbit shift, lined up by the atoms' potentials in each slab's middle, and followed to the interface along any field there. The spin–orbit shifts of PbCl₂ are HSE06's own, on that build. They're how far the whole zone's edges move, against the mean potential, when the coupling is turned on.", "check_against_measurements": {"summary": "The barriers were compared with published measurements on 249 pairs, whatever face was measured and with a pair's two barriers related by its measured gap, and were 0.45 eV off for electrons and 0.53 for holes (root mean square), with the largest misses on wide gaps. Their differences between two substrates under one metal beat predicting none, though for electrons only narrowly without the gaps of over 5 eV, but those between two metals on one substrate didn't: they were 0.44 eV off against 0.38, though 70% of those measured at 0.2 eV or more had the right sign. The works were compared with those of 62 pairs, mostly from liquid drops on ceramics or glass and then raised by 28% (the median by which the solid metals' calculated surface energies exceed their liquids' measured surface tensions), and were 0.76 J/m² too high on average, most of all on nitrides, SiC and diamond, and their differences were worse than predicting none (1.04 against 0.54 J/m²). The dipole is unchecked. Where two metals' barriers were calculated to differ by 0.65 eV or more, the measured difference was typically a third of that, so a ranking of metals is the calculation's, and may not hold in real contacts. The 25 electron barriers that were calculated at 0.6 eV or less, with 1.5 eV or more for holes, were 0.5 eV too low on average. About a fifth of the library was added after this comparison: most of its magnets, ordered alloys and semimetals, every crystal of over 24 atoms, and those with Pr, Nd or a noble gas. Eleven electron barriers with those metals, seven of them Cr's, were then 0.77 eV off, or 0.43 without Cr on BN, which was 2.2 eV too low. Three more were stopped unfinished.", "properties": {"electron barrier": {"bar": "missed, with an error in a change of substrate of 0.63 eV, against a bar of 0.40 and 1.31 for predicting no change", "least_change_taken_as_resolved": "0.65 eV"}, "hole barrier": {"bar": "missed, with an error in a change of substrate of 0.80 eV, against a bar of 0.40 and 1.71 for predicting no change", "least_change_taken_as_resolved": "0.8 eV"}}, "failed": {"a barrier's change between two metals on one substrate": "an error of 0.44 eV, against a bar of 0.40 and 0.38 for predicting no change", "work of separation": "an error in a change of 1.04 J/m², against a bar of 0.45 and 0.54 for predicting no change"}}, "known_limit": "Against measurements of liquid metals on crystals with a gap, this method's works of separation did worse than predicting no change. They are those of ideal, clean faces, and can be many times the measured ones, above all on diamond, SiC and nitrides.", "warnings": ["Nothing tests how far the two crystals would react in time, or whether this interface could be grown. Other faces, endings or oxygen contents can give very different values."], "caution": "Some of these results are doubtful; see the notes after them.", "substrate": {"formula": "PbCl2", "space_group": "Pnma", "lattice_lengths_A": [7.567, 4.524, 9.055], "face": "(100)", "cells_in_the_ending": 1, "outer_planes_before_relaxing": "Cl, Cl at 1.2 Å, Pb₂ at 2.1 Å, Cl at 2.9 Å", "on_the_relaxed_bare_face": "each element's outermost atom lies at a depth of 0.0 Å for Cl and 1.6 Å for Pb", "hse06_gap_eV": 4.14, "r2scan_rvv10_gap_without_spin_orbit_coupling_eV": 4.26, "spin_orbit_coupling_included": true, "bare_ionisation_energy_eV": 8.24, "bare_electron_affinity_eV": 4.1}, "film": {"formula": "Sr2Nb5O9", "space_group": "P4/mmm", "lattice_lengths_A": [4.14, 4.14, 12.001], "face": "(001)", "cells_in_the_ending": 1, "outer_planes_before_relaxing": "SrO, NbO₂ at 2.0 Å", "on_the_relaxed_bare_face": "each element's outermost atom lies at a depth of 0.0 Å for O, 0.2 Å for Sr and 1.9 Å for Nb", "note": "The lattice lengths are the unstrained crystal's, and the bare levels the strained film's.", "bare_work_function_eV": 2.04}, "fit": "5 cells of Sr₂Nb₅O₉(001) on 2 of PbCl₂(100), with [2-10] along [010], in 81.9 Å² and 140 atoms; the film is strained by −2.2% and −2.3% in the plane and +1.4% along its normal", "values": {"electron_barrier_eV": 0.13, "hole_barrier_eV": 4.01, "work_of_separation_J_per_m2": 1.07, "shortest_distance_across_A": 2.8, "interface_dipole_eV": -2.19}, "standard_errors": {}, "definitions": {"electron_barrier_eV": "The substrate's conduction edge less the Fermi level.", "hole_barrier_eV": "The Fermi level less the substrate's valence edge.", "work_of_separation_J_per_m2": "The energy to part the interface into two relaxed slabs, with the film still strained.", "shortest_distance_across_A": "The shortest distance between an atom of the substrate and one of the film.", "interface_dipole_eV": "How far joining raises the film's levels against the substrate's, from where a common vacuum level puts them."}, "search": ["the learned potential PET-MAD, with D3's dispersion, relaxed 32 placings of 4 pairs of endings, and has a work of separation of 1.03 J/m² for this one", "PbCl₂ ends, before relaxing and in one cell of its face, in Cl, Cl at 1.2 Å, Pb₂ at 2.1 Å, Cl at 2.9 Å", "Sr₂Nb₅O₉ ends, before relaxing and in one cell of its face, in SrO, NbO₂ at 2.0 Å"], "other_endings": null, "bonding": "shortest distance across 2.80 Å (Sr–Cl, the film's atom first); contacts within 1.17 times their covalent radii and 0.7 Å of both atoms' shortest: Sr–Cl 7.3 per nm² at 2.80–3.01 Å", "structure": {"cell_A": [[9.048, 0.0, 0.0], [0.0, 9.055, 0.0], [0.0, 0.0, 44.8]], "symbols": "Cl Cl Pb Pb Cl Cl Cl Cl Pb Pb Cl Cl Cl Cl Pb Pb Cl Cl Cl Cl Pb Pb Cl Cl Cl Cl Pb Pb Cl Cl Cl Cl Pb Pb Cl Cl Cl Cl Pb Pb Cl Cl Cl Cl Pb Pb Cl Cl Cl Cl Pb Pb Cl Cl Cl Cl Pb Pb Cl Cl O O Nb Nb Nb O Nb O O Sr O Nb O O O Sr O O Nb Nb Nb O Nb O O Sr O Nb O O O Sr O O Nb Nb Nb O Nb O O Sr O Nb O O O Sr O O Nb Nb Nb O Nb O O Sr O Nb O O O Sr O O Nb Nb Nb O Nb O O Sr O Nb O O O Sr", "substrate_atoms": 60, "positions_from_the_learned_potential_A": [[3.4, 5.97, 6.69], [1.14, 8.73, 7.53], [1.15, 5.9, 8.35], [3.39, 0.97, 8.81], [3.39, 3.81, 9.33], [3.39, 7.61, 10.29], [1.13, 1.46, 10.71], [1.13, 5.22, 11.58], [1.13, 8.18, 12.3], [3.39, 3.65, 12.48], [3.39, 0.68, 13.2], [3.39, 6.0, 14.12], [1.13, 3.06, 14.44], [1.13, 8.38, 15.36], [1.13, 5.4, 16.08], [3.39, 0.88, 16.26], [3.39, 3.85, 16.99], [3.39, 7.59, 17.9], [1.13, 1.47, 18.23], [1.13, 5.21, 19.14], [1.13, 8.18, 19.86], [3.38, 3.65, 19.81], [3.29, 0.67, 20.87], [3.43, 6.06, 21.72], [1.29, 3.17, 22.18], [1.75, 8.83, 24.81], [1.04, 5.46, 23.72], [3.52, 1.61, 23.57], [3.35, 4.53, 25.11], [8.64, 3.59, 25.15], [7.92, 5.97, 6.69], [5.66, 8.73, 7.53], [5.68, 5.9, 8.35], [7.91, 0.97, 8.81], [7.92, 3.81, 9.33], [7.92, 7.61, 10.29], [5.66, 1.46, 10.71], [5.65, 5.22, 11.58], [5.66, 8.18, 12.3], [7.92, 3.65, 12.48], [7.92, 0.68, 13.2], [7.92, 6.0, 14.12], [5.66, 3.06, 14.44], [5.66, 8.38, 15.36], [5.66, 5.4, 16.08], [7.92, 0.88, 16.26], [7.92, 3.85, 16.99], [7.92, 7.59, 17.9], [5.66, 1.47, 18.23], [5.66, 5.21, 19.14], [5.66, 8.18, 19.86], [7.92, 3.61, 19.78], [8.04, 0.61, 21.03], [7.92, 6.01, 21.73], [5.66, 3.09, 22.1], [5.46, 8.49, 23.03], [5.64, 5.61, 23.45], [7.86, 0.68, 23.98], [7.73, 7.17, 25.17], [5.74, 1.75, 25.43], [0.81, 1.52, 38.11], [7.15, 2.42, 38.11], [8.05, 0.61, 38.0], [0.81, 1.51, 36.03], [7.15, 2.41, 36.03], [8.95, 3.32, 35.87], [8.05, 0.61, 33.96], [0.81, 1.51, 33.83], [7.15, 2.42, 33.83], [8.94, 3.32, 32.04], [7.9, 0.67, 31.84], [8.06, 0.58, 29.87], [0.78, 1.56, 30.09], [7.11, 2.39, 29.64], [8.39, 0.53, 27.95], [0.01, 3.13, 28.03], [2.62, 6.95, 38.11], [8.96, 7.85, 38.11], [0.81, 6.05, 38.0], [2.62, 6.95, 36.03], [8.96, 7.84, 36.03], [1.72, 8.75, 35.87], [0.81, 6.04, 33.96], [2.62, 6.94, 33.83], [8.95, 7.85, 33.83], [1.73, 8.75, 31.99], [0.79, 5.91, 31.86], [0.83, 6.02, 29.89], [2.64, 6.91, 30.07], [8.93, 7.82, 30.07], [0.89, 6.28, 27.97], [1.75, 8.71, 27.89], [6.24, 8.76, 38.11], [3.53, 0.61, 38.11], [4.43, 7.86, 38.0], [6.24, 8.76, 36.03], [3.53, 0.6, 36.03], [5.34, 1.51, 35.87], [4.43, 7.85, 33.96], [6.24, 8.75, 33.83], [3.53, 0.61, 33.83], [5.34, 1.51, 32.07], [4.5, 7.93, 31.89], [4.43, 7.82, 29.93], [6.25, 8.72, 29.73], [3.53, 0.59, 30.0], [4.24, 7.8, 27.98], [5.16, 1.39, 28.16], [8.05, 5.14, 38.11], [5.34, 6.04, 38.11], [6.24, 4.23, 38.0], [8.05, 5.13, 36.03], [5.34, 6.03, 36.03], [7.14, 6.94, 35.87], [6.24, 4.23, 33.96], [8.05, 5.13, 33.83], [5.34, 6.04, 33.83], [7.15, 6.93, 32.02], [6.27, 4.15, 31.8], [6.25, 4.21, 29.8], [8.09, 5.08, 29.81], [5.33, 6.05, 30.04], [6.09, 4.61, 27.93], [7.28, 6.9, 28.05], [4.43, 3.33, 38.11], [1.72, 4.23, 38.11], [2.62, 2.42, 38.0], [4.43, 3.32, 36.03], [1.72, 4.22, 36.03], [3.53, 5.13, 35.87], [2.62, 2.42, 33.96], [4.43, 3.32, 33.83], [1.72, 4.23, 33.83], [3.53, 5.11, 32.03], [2.67, 2.51, 31.86], [2.61, 2.4, 29.89], [4.42, 3.3, 29.77], [1.75, 4.22, 29.75], [2.49, 2.13, 27.96], [3.6, 5.26, 28.04]], "relaxed_positions_A": [[3.4, 5.97, 6.69], [1.14, 8.73, 7.53], [1.15, 5.9, 8.35], [3.39, 0.97, 8.81], [3.39, 3.81, 9.33], [3.39, 7.61, 10.29], [1.13, 1.46, 10.71], [1.13, 5.22, 11.58], [1.13, 8.18, 12.3], [3.39, 3.65, 12.48], [3.39, 0.68, 13.2], [3.39, 6.0, 14.12], [1.13, 3.06, 14.44], [1.13, 8.38, 15.36], [1.13, 5.4, 16.08], [3.39, 0.88, 16.26], [3.39, 3.85, 16.99], [3.39, 7.59, 17.9], [1.13, 1.47, 18.23], [1.13, 5.21, 19.14], [1.13, 8.18, 19.86], [3.33, 3.57, 20.05], [3.34, 0.71, 20.81], [3.42, 6.21, 21.61], [1.12, 3.08, 22.02], [2.97, 8.1, 25.26], [1.03, 6.82, 23.47], [3.72, 1.61, 23.89], [3.47, 4.51, 25.11], [9.91, 1.92, 25.63], [7.92, 5.97, 6.69], [5.66, 8.73, 7.53], [5.68, 5.9, 8.35], [7.91, 0.97, 8.81], [7.92, 3.81, 9.33], [7.92, 7.61, 10.29], [5.66, 1.46, 10.71], [5.65, 5.22, 11.58], [5.66, 8.18, 12.3], [7.92, 3.65, 12.48], [7.92, 0.68, 13.2], [7.92, 6.0, 14.12], [5.66, 3.06, 14.44], [5.66, 8.38, 15.36], [5.66, 5.4, 16.08], [7.92, 0.88, 16.26], [7.92, 3.85, 16.99], [7.92, 7.59, 17.9], [5.66, 1.47, 18.23], [5.66, 5.21, 19.14], [5.66, 8.18, 19.86], [7.96, 3.74, 20.06], [7.91, 0.74, 20.59], [7.78, 6.12, 21.64], [5.45, 3.26, 22.11], [5.62, 8.64, 22.91], [5.44, 5.86, 23.5], [8.53, 0.74, 23.37], [7.83, 7.25, 25.18], [5.96, 2.01, 25.39], [0.87, 1.46, 38.08], [7.21, 2.36, 38.09], [8.12, 0.56, 37.97], [0.88, 1.46, 36.0], [7.21, 2.36, 36.0], [9.02, 3.27, 35.84], [8.12, 0.55, 33.93], [0.88, 1.46, 33.8], [7.21, 2.36, 33.8], [9.02, 3.29, 31.94], [8.16, 0.69, 31.85], [8.1, 0.57, 29.86], [0.86, 1.49, 29.74], [7.19, 2.38, 29.71], [8.03, 0.29, 27.99], [-0.19, 3.49, 27.89], [2.68, 6.9, 38.08], [9.02, 7.8, 38.09], [0.88, 5.99, 37.97], [2.69, 6.89, 36.0], [9.02, 7.79, 36.0], [1.78, 8.7, 35.84], [0.88, 5.98, 33.93], [2.69, 6.89, 33.8], [9.02, 7.79, 33.8], [1.78, 8.72, 31.9], [1.01, 5.91, 31.82], [0.87, 6.02, 29.81], [2.68, 6.9, 29.72], [9.02, 7.81, 30.05], [0.58, 6.02, 27.93], [1.53, 8.91, 27.7], [6.3, 8.71, 38.08], [3.59, 0.55, 38.09], [4.5, 7.8, 37.97], [6.31, 8.7, 36.0], [3.59, 0.55, 36.0], [5.4, 1.45, 35.84], [4.5, 7.79, 33.93], [6.3, 8.7, 33.8], [3.59, 0.55, 33.8], [5.37, 1.47, 31.93], [4.4, 7.73, 31.87], [4.47, 7.8, 29.89], [6.28, 8.73, 30.09], [3.59, 0.53, 30.02], [4.77, 7.76, 28.01], [5.35, 1.3, 28.03], [8.11, 5.09, 38.08], [5.4, 5.99, 38.09], [6.31, 4.18, 37.97], [8.12, 5.08, 36.0], [5.4, 5.98, 36.0], [7.21, 6.89, 35.84], [6.31, 4.17, 33.93], [8.11, 5.08, 33.8], [5.4, 5.98, 33.8], [7.19, 6.89, 31.89], [6.3, 4.07, 31.85], [6.29, 4.2, 29.86], [8.12, 5.07, 30.04], [5.37, 5.98, 30.05], [6.37, 4.48, 27.96], [7.2, 6.94, 27.98], [4.49, 3.28, 38.08], [1.78, 4.17, 38.09], [2.69, 2.37, 37.97], [4.5, 3.27, 36.0], [1.78, 4.17, 36.0], [3.59, 5.08, 35.84], [2.69, 2.36, 33.93], [4.5, 3.27, 33.8], [1.78, 4.17, 33.8], [3.58, 5.08, 31.94], [2.64, 2.42, 31.8], [2.67, 2.37, 29.77], [4.5, 3.3, 29.83], [1.79, 4.18, 29.63], [2.95, 2.07, 27.93], [3.74, 5.16, 27.94]], "largest_force_eV_per_A": 0.028}, "notes_on_the_results": {"warnings": ["The joined cell has rearranged, moving an atom of Cl in PbCl₂ by 3.5 Å, and another search could end elsewhere.", "The crystals have begun to react or mix, and the values include that. These atoms have lost at least half of their shortest bonds to their own crystal, and are bonded to the other: 1 Cl of PbCl₂ (from Pb to Sr).", "Alone, the slab of PbCl₂ has rearranged, moving an atom of Cl by 3.4 Å, much as in the joined cell. Its bare levels are that slab's, and the work is measured against it.", "The comparison with measurements had no search of the whole zone, and took every spin–orbit shift from r²SCAN, so it doesn't test how the edges of PbCl₂ are found here."], "why_null": "Values of other_endings that aren't known to be sound are left out."}, "run_times": ["structure search with the learned potential PET-MAD and D3 (140 atoms): 432 s on 16 vCPUs (AMD EPYC).", "r²SCAN+rVV10 potentials and edges of a bulk crystal in our DFT code (12 atoms): 6 s on 16 vCPUs (AMD EPYC).", "HSE06 band edges of a bulk crystal in our DFT code (12 atoms): 9 s on 16 vCPUs (AMD EPYC).", "r²SCAN+rVV10 relaxation of a slab in our DFT code, 4 runs (60 to 140 atoms): 26 to 657 s each on 16 vCPUs (AMD EPYC, Intel Xeon).", "r²SCAN+rVV10 single point of a slab in our DFT code, 4 runs (60 to 140 atoms): 44 to 273 s each on 16 vCPUs (AMD EPYC, Intel Xeon).", "r²SCAN+rVV10 relaxation of a slab in our DFT code, 4 runs (80 to 140 atoms): 403 to 3,735 s each on 16 vCPUs (Intel Xeon).", "r²SCAN+rVV10 single point of a slab in our DFT code, 3 runs (80 to 140 atoms): 181 to 2,096 s each on 16 vCPUs (AMD EPYC, Intel Xeon).", "HSE06 band edges of PbCl₂, at listed points and over the zone, in our DFT code (12 atoms): 16 s on 16 vCPUs (AMD EPYC).", "HSE06 band edges of PbCl₂ over the zone, without and with spin–orbit coupling, each started from r²SCAN, in our DFT code (12 atoms): 79 s on 16 vCPUs (Intel Xeon)."]}